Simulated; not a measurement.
{"material": "Fm-3m CoSi₂(111) on P-3m1 SnSe₂(0001)", "family": "metals on semiconductors and insulators", "design": {"substrate": "SnSe2", "film": "CoSi2", "fit": 1}, "method": "One abrupt interface between two stoichiometric slabs in vacuum, at 0 K, with the film strained to the substrate. Indices are on the axes of each space group's standard setting. Each crystal was relaxed beforehand in r²SCAN+rVV10 in VASP. The learned potential PET-MAD ranked its faces and endings, and with D3 chose the arrangement, and but for magnetic metals and some other magnets set the film's thinning and inner displacements and each slab's far face, which DFT holds as they are. r²SCAN+rVV10 in our DFT code (PAW, 480 eV, dipole correction) relaxed up to 6 Å on each side of the interface, and the same atoms of each slab alone, for up to three pairs of endings. The values are those of the pair with the highest work of separation less the cost of its two cuts, which is the potential's less what the bare slabs gain in DFT. Band edges are those of the unstrained bulk crystals in HSE06, plus any spin–orbit shift from r²SCAN in VASP, lined up by the atoms' potentials in each slab's middle, and followed to the interface along any field there.", "check_against_measurements": {"summary": "The barriers were compared with published measurements on 249 pairs, whatever face was measured and with a pair's two barriers related by its measured gap, and were 0.45 eV off for electrons and 0.53 for holes (root mean square), with the largest misses on wide gaps. Their differences between two substrates under one metal beat predicting none, though for electrons only narrowly without the gaps of over 5 eV, but those between two metals on one substrate didn't: they were 0.44 eV off against 0.38, though 70% of those measured at 0.2 eV or more had the right sign. The works were compared with those of 62 pairs, mostly from liquid drops on ceramics or glass and then raised by 28% (the median by which the solid metals' calculated surface energies exceed their liquids' measured surface tensions), and were 0.76 J/m² too high on average, most of all on nitrides, SiC and diamond, and their differences were worse than predicting none (1.04 against 0.54 J/m²). The dipole is unchecked. Where two metals' barriers were calculated to differ by 0.65 eV or more, the measured difference was typically a third of that, so a ranking of metals is the calculation's, and may not hold in real contacts. The 25 electron barriers that were calculated at 0.6 eV or less, with 1.5 eV or more for holes, were 0.5 eV too low on average. About a fifth of the library was added after this comparison: most of its magnets, ordered alloys and semimetals, every crystal of over 24 atoms, and those with Pr, Nd or a noble gas. Eleven electron barriers with those metals, seven of them Cr's, were then 0.77 eV off, or 0.43 without Cr on BN, which was 2.2 eV too low. Three more were stopped unfinished.", "properties": {"electron barrier": {"bar": "missed, with an error in a change of substrate of 0.63 eV, against a bar of 0.40 and 1.31 for predicting no change", "least_change_taken_as_resolved": "0.65 eV"}, "hole barrier": {"bar": "missed, with an error in a change of substrate of 0.80 eV, against a bar of 0.40 and 1.71 for predicting no change", "least_change_taken_as_resolved": "0.8 eV"}}, "failed": {"a barrier's change between two metals on one substrate": "an error of 0.44 eV, against a bar of 0.40 and 0.38 for predicting no change", "work of separation": "an error in a change of 1.04 J/m², against a bar of 0.45 and 0.54 for predicting no change"}}, "known_limit": "Against measurements of liquid metals on crystals with a gap, this method's works of separation did worse than predicting no change. They are those of ideal, clean faces, and can be many times the measured ones, above all on diamond, SiC and nitrides.", "warnings": ["Nothing tests how far the two crystals would react in time, or whether this interface could be grown. Other faces, endings or oxygen contents can give very different values."], "caution": "Some of these results are doubtful; see the notes after them.", "substrate": {"formula": "SnSe2", "space_group": "P-3m1", "lattice_lengths_A": [3.835, 3.835, 6.22], "face": "(0001)", "cells_in_the_ending": 1, "outer_planes_before_relaxing": "Se, Sn at 1.6 Å", "on_the_relaxed_bare_face": "each element's outermost atom lies at a depth of 0.0 Å for Se and 1.6 Å for Sn", "hse06_gap_eV": 1.27, "r2scan_rvv10_gap_without_spin_orbit_coupling_eV": 0.89, "spin_orbit_coupling_included": true, "bare_ionisation_energy_eV": 6.45, "bare_electron_affinity_eV": 5.18}, "film": {"formula": "CoSi2", "space_group": "Fm-3m", "lattice_lengths_A": [5.308, 5.308, 5.308], "face": "(111)", "cells_in_the_ending": 1, "outer_planes_before_relaxing": "Si, Co at 0.8 Å, Si at 1.5 Å", "on_the_relaxed_bare_face": "each element's outermost atom lies at a depth of 0.0 Å for Si and 0.6 Å for Co", "note": "The lattice lengths are the unstrained crystal's, and the bare levels the strained film's.", "bare_work_function_eV": 5.16}, "fit": "1 cell of CoSi₂(111) on 1 of SnSe₂(0001), with [01-1] along [11-20], in 12.7 Å² and 24 atoms; the film is strained by +2.2% and +2.2% in the plane and −1.2% along its normal", "values": {"electron_barrier_eV": 0.19, "hole_barrier_eV": 1.08, "work_of_separation_J_per_m2": 1.21, "shortest_distance_across_A": 2.3, "interface_dipole_eV": -0.21}, "standard_errors": {"electron_barrier_eV": 0.2, "hole_barrier_eV": 0.2, "interface_dipole_eV": 0.2}, "definitions": {"electron_barrier_eV": "The substrate's conduction edge less the Fermi level.", "hole_barrier_eV": "The Fermi level less the substrate's valence edge.", "work_of_separation_J_per_m2": "The energy to part the interface into two relaxed slabs, with the film still strained.", "shortest_distance_across_A": "The shortest distance between an atom of the substrate and one of the film.", "interface_dipole_eV": "How far joining raises the film's levels against the substrate's, from where a common vacuum level puts them.", "standard_errors": "Rough allowances for tied endings, a field in a slab, charge in r²SCAN's bands or a semimetal's gap on the k-mesh. They aren't statistical, and leave out the method's own error."}, "search": ["the learned potential PET-MAD, with D3's dispersion, relaxed 32 placings, and has a work of separation of 1.28 J/m² for this one", "SnSe₂ ends, before relaxing and in one cell of its face, in Se, Sn at 1.6 Å", "CoSi₂ ends, before relaxing and in one cell of its face, in Si, Co at 0.8 Å, Si at 1.5 Å"], "other_endings": [], "bonding": "shortest distance across 2.30 Å (Si–Se, the film's atom first); contacts within 1.17 times their covalent radii and 0.7 Å of both atoms' shortest: Si–Se 7.9 per nm² at 2.30 Å, Co–Se 7.9 per nm² at 2.46 Å", "structure": {"cell_A": [[3.834, 0.0, 0.0], [-1.917, 3.321, 0.0], [0.0, 0.0, 48.0]], "symbols": "Se Sn Se Se Sn Se Se Sn Se Se Sn Se Si Co Si Si Co Si Si Co Si Si Co Si", "substrate_atoms": 12, "positions_from_the_learned_potential_A": [[1.92, 1.11, 6.91], [0.01, 0.0, 8.48], [0.0, 2.22, 10.06], [1.92, 1.11, 13.09], [0.0, 0.0, 14.66], [0.0, 2.21, 16.24], [1.92, 1.11, 19.31], [0.0, 0.0, 20.88], [0.0, 2.21, 22.46], [1.87, 1.07, 25.37], [1.87, 3.26, 26.92], [-0.09, 2.19, 29.13], [1.71, 2.58, 41.09], [-0.21, 1.48, 40.49], [1.71, 0.37, 39.77], [-0.21, 1.48, 38.21], [1.71, 0.37, 37.47], [1.71, 2.58, 36.75], [1.71, 0.37, 35.18], [1.71, 2.58, 34.45], [-0.21, 1.48, 33.73], [1.71, 2.61, 32.21], [-0.22, 1.45, 31.42], [1.71, 0.4, 30.86]], "relaxed_positions_A": [[1.92, 1.11, 6.91], [0.01, 0.0, 8.48], [0.0, 2.22, 10.06], [1.92, 1.11, 13.09], [0.0, 0.0, 14.66], [0.0, 2.21, 16.24], [1.92, 1.11, 19.31], [0.0, 0.0, 20.88], [0.0, 2.21, 22.46], [1.8, 1.1, 25.42], [1.8, 3.28, 26.97], [-0.15, 2.23, 29.1], [1.75, 2.57, 41.1], [-0.16, 1.46, 40.51], [1.75, 0.36, 39.79], [-0.17, 1.47, 38.22], [1.75, 0.36, 37.49], [1.75, 2.57, 36.76], [1.75, 0.36, 35.19], [1.74, 2.58, 34.47], [-0.17, 1.47, 33.73], [1.75, 2.6, 32.21], [-0.16, 1.44, 31.43], [1.76, 0.37, 30.88]], "largest_force_eV_per_A": 0.063}, "notes_on_the_results": {"warnings": ["The Fermi level has reached r²SCAN's own conduction band, whose carriers hold it back, so the barriers are less sure. The edges are read just behind the relaxed atoms."]}, "run_times": ["structure search with the learned potential PET-MAD and D3 (24 atoms): 73 s on 16 vCPUs (AMD EPYC).", "r²SCAN+rVV10 potentials and edges of a bulk crystal in our DFT code (3 atoms): 5 s on 16 vCPUs (Intel Xeon).", "HSE06 band edges of a bulk crystal in our DFT code (3 atoms): 6 s on 16 vCPUs (AMD EPYC).", "r²SCAN+rVV10 relaxation of a slab in our DFT code, 3 runs (12 to 24 atoms): 15 to 113 s each on 16 vCPUs (AMD EPYC, Intel Xeon).", "r²SCAN+rVV10 single point of a slab in our DFT code, 3 runs (12 to 24 atoms): 13 to 60 s each on 16 vCPUs (AMD EPYC, Intel Xeon)."]}